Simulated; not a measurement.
{"property": "nucleation of a metal on a surface: a small cluster, flat against heaped", "metal": "Mn", "atoms": 3, "substrate": "TiN(111), with a full layer of NH in the places of the next N", "series": ["Mn clusters on TiN(111), with a full layer of NH in the places of the next N, by the number of atoms", "Clusters of 3 atoms on TiN(111), with a full layer of NH in the places of the next N, by the metal", "Clusters of 3 Mn atoms, by the substrate"], "slab": "The slab was cut from the bulk crystal, with 7 atomic layers, of which 4 are Ti. The lowest 3 are held at the bulk's places. A held layer of O covers its back. Its cell has 120 atoms. The full, ordered layer is an idealised ending.", "method": "Plane-wave PAW DFT, with a dipole correction, a 3×3 k-mesh and 0.15 eV of Gaussian smearing, from which the energies are extrapolated to none. r²SCAN+rVV10 (cutoff 570 eV) chose the structures. RPBE (510 eV) and PBEsol (510 eV) relaxed those again wherever they give a value, with no wider search. All are on r²SCAN+rVV10's lattice. In the DFT code each final energy had a search for lower electronic states with collinear spins, which doesn't try every magnetic order. There is no spin–orbit, zero-point or thermal term, and no vibrations were calculated. The free atom is in each method's lowest state, which needn't be the real atom's.", "search": "The learned potentials PET-MAD-S v1.6.0 and PET-OMat-S v1.0.0 (with D3) and a third one relaxed 454 random, grown and altered starts, some of them as deep as the lone adatom, and any that split or came within 4.3 Å of its periodic image was dropped. r²SCAN+rVV10 at 450 eV on a 2×2 k-mesh shifted off Γ began to relax 27 of their low structures, and went on with 9, of which 4 had the full settings. A potential also chose some of the relaxations' steps, but every structure here ends on DFT's own forces (at most 0.06 eV/Å, or 0.08 in the other relaxed methods).", "definitions": "A cluster is heaped if an atom sits on top of others, or stands over 1.2 Å above one and clearly further from the slab, so an upright one counts. Any other is called flat, and can be tilted, puckered or even three-dimensional. Either may be a saddle. One under which a bond of the slab has parted counts apart, as reacted. Reactions, alloying and defects weren't searched for. But for their difference, the energies are of the lower of flat and heaped, and a positive binding is a gain.", "known_errors": "This method missed our own marks against measurements. In r²SCAN+rVV10, dimers' binding on metals had a median error of 47% (0.09 eV; always guessing the measured median gives 34%), too strong in 6 of 14, with the right sign in 10 of 11 changes over 0.1 eV. Lone atoms' binding, nearly all on metals, had a median error of 26% (0.53 eV; always guessing the measured median gives 15%), too strong in 21 of 26, with the right sign in 48 of 62 changes over 0.1 eV. Whether the flat cluster of six is the lower gave the observed wetting in 50 of 59 pairs, and wrongly said 'wets' in 9 and 'does not wet' in 0, while guessing that metals alone are wetted gets 50. No nitride, silica or passivated face was among these. A search of twice the effort from another seed, on 25 random pairs of this sort, ended over 0.1 eV lower for 8 of 129 structures and as much higher for 1 (by at most 1.2 eV, or 11% of that one's binding against free atoms). It found 6 forms that the first hadn't, and missed 3. With a denser mesh (and a metal one layer thicker) or a wider sheet, the binding per atom of 12 clusters of four against free atoms moved by at most 0.09 eV (2%). Heaped less flat moved by at most 0.11 eV (10% of its mean size), but for one case whose new search missed the lowest heap, by 2.0 eV.", "doubts": ["Some of these results are doubtful; see the notes after them."], "energies_eV": {"heaped less flat, for the whole cluster (positive if flat is lower)": {"r²SCAN+rVV10": 0.55, "RPBE": -0.03, "PBEsol": 1.6}, "binding per atom, against lone adatoms": {"r²SCAN+rVV10": 0.08, "RPBE": 0.11, "PBEsol": 0.45}, "binding of the last atom, against a lone adatom": {"r²SCAN+rVV10": 0.07, "RPBE": 0.21}, "binding per atom, against free atoms": {"r²SCAN+rVV10": 2.36, "RPBE": 1.66, "PBEsol": 3.36}}, "agreement_on_the_sign": {"heaped less flat, for the whole cluster (positive if flat is lower)": "too close to tell, as a value is within 0.05 eV of zero", "binding per atom, against lone adatoms": "all 3 methods agree"}, "changes_of_form": ["The methods' values for the flat cluster are of unlike magnetic states, whose atoms' moments sum to 4.5 μB in r²SCAN+rVV10, 4.4 μB in RPBE and 1.4 μB in PBEsol.", "The methods' values for the heaped cluster are of unlike magnetic states, whose atoms' moments sum to 4.5 μB in r²SCAN+rVV10, 4.3 μB in RPBE and 0.1 μB in PBEsol."], "reacted_over_the_lowest_intact_in_r²SCAN+rVV10_eV": -1.85, "structures_in_r²SCAN+rVV10": {"surface_cell_ang": [[10.35, 0.0], [-5.17, 8.96]], "flat": {"shape": "planar", "raised_atoms": 0, "distances_between_neighbours_ang": [2.85, 2.85, 2.93], "each_atom's_nearest_in_the_slab_ang": ["N 2.07, N 2.10, N 2.12", "N 2.07, N 2.10, N 2.12", "N 2.10, N 2.10, N 2.12"], "heights_over_the_clean_slab's_highest_atom_but_H_ang": [1.36, 1.36, 1.37], "largest_move_of_a_slab_atom_but_H_ang": 0.17, "bader_charge_e": 2.47, "atoms'_Hirshfeld_moments_muB": [4.6, 4.6, -4.7], "moment_of_the_cell_muB": 4.9, "work_function_eV": 3.24, "binding_within_the_cluster_lifted_off_and_frozen_eV": 1.94, "binding_of_that_frozen_cluster_to_the_slab_eV": 5.15, "distance_to_its_periodic_image_ang": 7.9, "atoms_from_its_middle_ang": ["Mn -1.67 -0.03 0.00", "Mn 0.86 1.44 0.00", "Mn 0.82 -1.41 0.01"], "nearest_slab_atoms_ang": ["N -0.89 -1.52 -1.20", "N 1.76 0.01 -1.20", "N -3.40 0.01 -1.21", "N 1.69 2.94 -1.21", "N -0.88 1.53 -1.21", "N 1.68 -2.92 -1.21", "H -1.31 -2.31 -0.71", "H 2.66 -0.02 -0.71", "H -1.32 2.29 -0.68", "H -4.09 0.01 -0.45", "H 2.03 3.54 -0.45", "H 2.02 -3.51 -0.44", "Ti -0.01 0.01 -2.51", "Ti -2.65 -1.49 -2.47", "Ti 2.61 1.55 -2.48", "Ti 0.01 3.04 -2.47", "Ti -2.64 1.51 -2.47", "Ti 2.61 -1.53 -2.47", "Ti 0.02 -3.02 -2.47"]}, "heaped": {"shape": "planar", "raised_atoms": 1, "distances_between_neighbours_ang": [2.59, 2.59, 3.11], "each_atom's_nearest_in_the_slab_ang": ["N 2.06, N 2.06, N 2.15, H 2.34", "H 3.24", "N 2.06, N 2.06, N 2.15, H 2.34"], "heights_over_the_clean_slab's_highest_atom_but_H_ang": [1.32, 3.39, 1.32], "largest_move_of_a_slab_atom_but_H_ang": 0.18, "bader_charge_e": 1.67, "atoms'_Hirshfeld_moments_muB": [4.5, -4.5, 4.5], "moment_of_the_cell_muB": 5.3, "work_function_eV": 2.59, "binding_within_the_cluster_lifted_off_and_frozen_eV": 1.84, "binding_of_that_frozen_cluster_to_the_slab_eV": 4.7, "distance_to_its_periodic_image_ang": 7.8, "atoms_from_its_middle_ang": ["Mn 1.33 0.80 -0.69", "Mn 0.03 -0.05 1.38", "Mn -1.36 -0.75 -0.69"], "nearest_slab_atoms_ang": ["N -3.02 -0.69 -1.90", "N 2.11 2.27 -1.90", "N 2.12 -0.67 -1.91", "N -0.48 -2.17 -1.91", "N -0.48 0.84 -1.84", "H 2.38 -1.25 -1.11", "H -0.11 -2.69 -1.11", "H 2.41 2.87 -1.12", "H -3.69 -0.65 -1.12", "H -0.91 1.58 -1.26", "Ti -2.21 -2.22 -3.08", "Ti 3.03 0.81 -3.09", "Ti 0.41 -0.71 -3.11", "Ti -2.22 0.81 -3.12", "Ti 0.41 2.33 -3.12", "H 4.68 0.82 -0.97", "H -3.05 -3.65 -0.97"]}, "reacted": {"shape": "planar", "distances_between_neighbours_ang": [2.75, 2.77, 2.77], "each_atom's_nearest_in_the_slab_ang": ["H 1.81, N 2.05, N 2.07, N 2.12", "N 2.05, N 2.10, N 2.10", "H 1.81, N 2.05, N 2.07, N 2.12"], "heights_over_the_clean_slab's_highest_atom_but_H_ang": [1.28, 1.27, 1.28], "slab_bonds_parted": {"H–N": 1}, "largest_move_of_a_slab_atom_but_H_ang": 0.16, "bader_charge_e": 2.95, "atoms'_Hirshfeld_moments_muB": [4.1, -4.6, 4.1], "moment_of_the_cell_muB": 3.9, "work_function_eV": 3.2, "distance_to_its_periodic_image_ang": 8.1, "atoms_from_its_middle_ang": ["Mn 1.59 -0.01 0.00", "Mn -0.80 1.39 -0.01", "Mn -0.79 -1.38 0.00"], "nearest_slab_atoms_ang": ["H 0.65 -1.13 1.07", "N 0.00 0.01 -1.29", "N -2.53 -1.50 -1.12", "N 2.57 1.44 -1.12", "N -0.02 2.95 -1.17", "N -2.54 1.49 -1.17", "N -0.01 -2.96 -1.17", "N 2.57 -1.47 -1.17", "H 0.32 3.45 -0.34", "H -3.15 1.45 -0.34", "H 2.80 -2.02 -0.34", "H 0.35 -3.43 -0.34", "H 2.84 2.04 -0.34", "H -3.19 -1.44 -0.34", "Ti -1.73 -0.01 -2.39", "Ti 0.87 1.49 -2.39", "Ti 0.87 -1.51 -2.39", "Ti -1.74 3.01 -2.34", "Ti 3.49 -0.01 -2.32", "Ti -1.74 -3.03 -2.32"]}}, "lone_adatom": {"binding_against_the_free_atom_eV": {"r²SCAN+rVV10": 2.28, "RPBE": 1.54, "PBEsol": 2.91}, "in_r²SCAN+rVV10": {"each_atom's_nearest_in_the_slab_ang": ["N 2.10, N 2.10, N 2.10, H 2.35, H 2.35, H 2.35"], "heights_over_the_clean_slab's_highest_atom_but_H_ang": [1.31], "largest_move_of_a_slab_atom_but_H_ang": 0.09, "bader_charge_e": 0.77, "atoms'_Hirshfeld_moments_muB": [5.1], "moment_of_the_cell_muB": 5.5, "work_function_eV": 3.13}}, "free_atom's_unpaired_electrons": {"r²SCAN+rVV10": 5.0, "RPBE": 5.0, "PBEsol": 5.0}, "clean_slab_in_r²SCAN+rVV10": {"work_function_eV": 2.51}, "other_runs": "Those of the lone adatom, the clean slab and the other references are in this pair's record of two atoms, and each smaller cluster's in its own.", "notes_on_the_results": {"doubts": ["The lone adatom is only metastable. A separate search found one that stretches or opens a bond of the surface, and is more strongly bound by 0.51 eV in r²SCAN+rVV10 (18% of its binding) and 0.57 eV in RPBE (27% of its binding).", "With 2 and 3 Mn a reacted structure lies lower in r²SCAN+rVV10, so the intact ones that the energies use are only metastable."]}, "run_times": ["relaxations with a learned potential, and not DFT, 4 runs (123 atoms): 1 to 12 s each on one shared H100.", "search for a cluster's structures on the learned potential PET-MAD-S v1.6.0 (123 atoms): 860 s on 8 vCPUs (AMD EPYC).", "search for a cluster's structures on the learned potential PET-OMat-S v1.0.0 (123 atoms): 570 s on 8 vCPUs (Intel Xeon).", "r²SCAN+rVV10 points of a first look at a cluster, in the DFT code, 7 runs (123 atoms): 152 to 435 s each on 16 vCPUs (AMD EPYC, AMD EPYC 9755, Intel Xeon).", "r²SCAN+rVV10 points of a first look at a cluster (first steps chosen on PET-MAD-S v1.6.0, corrected to them), in the DFT code, 4 runs (123 atoms): 177 to 538 s each on 16 vCPUs (AMD EPYC, AMD EPYC 9755, Intel Xeon).", "r²SCAN+rVV10 points of a first look at a cluster (first steps chosen on PET-OMat-S v1.0.0, corrected to them), in the DFT code, 10 runs (123 atoms): 168 to 505 s each on 16 vCPUs (AMD EPYC, AMD EPYC 9755, Intel Xeon).", "r²SCAN+rVV10 points that relax a cluster (first steps chosen on PET-MAD-S v1.6.0, corrected to them), in the DFT code, 2 runs (123 atoms): 214 to 241 s each on 16 vCPUs (AMD EPYC).", "r²SCAN+rVV10 points that relax a cluster (first steps chosen on PET-OMat-S v1.0.0, corrected to them), in the DFT code, 3 runs (123 atoms): 79 to 1,342 s each on 16 vCPUs (AMD EPYC, Intel Xeon).", "r²SCAN+rVV10 points that relax a cluster, with the search for lower states, in the DFT code, 2 runs (123 atoms): 699 to 769 s each on 32 vCPUs (AMD EPYC, Intel Xeon).", "r²SCAN+rVV10 points that relax a cluster, with the search for lower states (first steps chosen on PET-MAD-S v1.6.0, corrected to them), in the DFT code (123 atoms): 715 s on 32 vCPUs (Intel Xeon).", "search for a cluster's structures at the lone adatom's depth, on the learned potential PET-MAD-S v1.6.0, 2 runs (123 atoms): 112 to 128 s each on 16 vCPUs (AMD EPYC, Intel Xeon).", "search for a cluster's structures at the lone adatom's depth, on the learned potential PET-OMat-S v1.0.0, 2 runs (123 atoms): 105 to 139 s each on 16 vCPUs (AMD EPYC, Intel Xeon).", "r²SCAN+rVV10 points that relax a cluster, with the search for lower states (first steps chosen on PET-OMat-S v1.0.0, corrected to them), in the DFT code (123 atoms): 898 s on 32 vCPUs (Intel Xeon).", "r²SCAN+rVV10 points of a first look at a cluster (first steps chosen on PET-MAD-S v1.6.0, corrected to them), in the DFT code, 4 runs (123 atoms): 28 to 42 s each on one H100.", "r²SCAN+rVV10 points of a first look at a cluster (first steps chosen on PET-OMat-S v1.0.0, corrected to them), in the DFT code, 2 runs (123 atoms): 24 to 29 s each on one H100.", "r²SCAN+rVV10 points that relax a cluster (first steps chosen on PET-MAD-S v1.6.0, corrected to them), in the DFT code (123 atoms): 35 s on one H100.", "r²SCAN+rVV10 points that relax a cluster (first steps chosen on PET-OMat-S v1.0.0, corrected to them), in the DFT code (123 atoms): 25 s on one H100.", "RPBE points that relax a cluster, with the search for lower states, in the DFT code, 2 runs (123 atoms): 390 to 425 s each on 32 vCPUs (AMD EPYC 9755).", "PBEsol points that relax a cluster, with the search for lower states, in the DFT code, 2 runs (123 atoms): 1,152 to 1,154 s each on 32 vCPUs (AMD EPYC, Intel Xeon).", "r²SCAN+rVV10 single points of a cluster lifted off its slab, with the search for lower states, in the DFT code, 2 runs (3 atoms): 100 to 304 s each on 8 vCPUs (AMD EPYC 9755, Intel Xeon)."]}